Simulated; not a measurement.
{"formula": "LaFeGeN", "space_group": "P4/nmm", "property": "magnetocrystalline anisotropy and orbital moments", "method": {"name": "r²SCAN with spin–orbit coupling, in the projected form, by second variation, summed by tetrahedra", "program": "dft", "known_error": "On 20 ferromagnetic metals in our tests, given their measured structures and orders, it had the measured easy direction for 16 and the anisotropy constant within a factor of two for 10, but another order can reverse its sign. r²SCAN has no unique form for spins that can tilt. On 60 random magnets with small cells, in the DFT code but with smearing, older PAW data and coarser k-meshes, the spin–orbit part in its multicollinear form, which we trust less, differed from the projected form's by a median of 21%, and had the other sign for 6. In the projected form, second variation came within 10% of self-consistent runs for 56 of the 58 of those that had both."}, "notes": ["The anisotropy is for 0 K, and includes the dipolar energy. We haven't tested the orbital moments against measurements.", "The remaining notes are on the crystal's structure and ground state.", "r²SCAN can give a metal moments that are too large, or that the real one lacks, and can choose the wrong order."], "structure": {"origin_choice": 2, "cell": {"a": 3.823, "c": 8.977}, "sites": [["La", "2c", 0.25, 0.25, 0.3504], ["Fe", "2a", 0.75, 0.25, 0], ["Ge", "2c", 0.25, 0.25, 0.8365], ["N", "2c", 0.25, 0.25, 0.6223]], "relaxed_in": "r²SCAN", "starting_structure": "a guess, made by putting other elements into another crystal's structure, and relaxing or resizing it with learned potentials"}, "values": {"anisotropy_constant_MJ_per_m3": -0.042, "anisotropy_energy_meV_per_magnetic_atom": -0.017, "easy_plane_at_right_angles_to": "c", "direction_is_clear_of_the_k_point_error": true, "field_that_turns_it_out_of_the_plane_T": 0.27, "spin_magnetisation_T": 0.39, "orbital_moments_μB": {"spins along c": {"Fe": 0.063}, "spins along a": {"Fe": 0.051}}}, "ground_state": {"method": "r²SCAN", "program": "dft", "energy_above_hull_meV_per_atom": 0, "magnetic_order": "ferromagnetic"}, "notes_on_the_results": {"notes": ["Spin–orbit coupling is added to the collinear state by second variation. In r²SCAN the spin moments within atomic spheres are Fe 2.49, Ge −0.04, N −0.03 μB.", "The spins lie in the plane at right angles to c. Along c they cost 0.0173 meV per magnetic atom more, so K = −0.042 MJ/m³, to within about 0.014 from the k-points and how they are summed.", "In meV per magnetic atom, the energy along a less that along c is made of +0.059 from spin–orbit coupling in second variation with smearing, +0.003 from removing the smearing and −0.079 from the dipolar fields between the atoms (without a sample's shape). Half the change in each element's spin–orbit energy is La −0.026, Fe +0.130, Ge −0.044, N −0.002. That splits what two elements cause together equally between them, and would add up to the first part if second order were exact.", "Orbital moments are means over a site's atoms, projected on orthogonalised (Löwdin) atomic orbitals, in second variation, and positive where parallel to the atom's spin.", "As a magnet it has no easy axis, and so no magnetic hardness.", "The dipolar part is summed over the spin density of the run without spin–orbit coupling. It leaves out each atom's field on itself, taking an atom to be all the points that lie nearest to it. With touching spheres as the atoms, it would be −0.078 meV per magnetic atom, in place of −0.079.", "In its projected form, r²SCAN sees the spin density only along the direction that is being tested, so a tilt of the spins away from that direction has no exchange field.", "The finest k-mesh has 3,456 points. The directions' energies are summed on it by tetrahedra, which have no smearing but converge more slowly with the k-mesh. The density, the spin and orbital moments and the elements' shares have a Gaussian smearing of 0.1 eV. The PAW data and the cutoff, of 561 eV, are the defaults of the DFT code."]}, "run_times": {"this_property": ["r²SCAN single point (8 atoms, 432 k-points, spin-polarised): 52 s on 4 vCPUs (Intel Xeon).", "NumPy and SciPy, dipolar sum over the spin density: 7 s on 4 vCPUs (Intel Xeon).", "r²SCAN single point with force-theorem magnetic anisotropy, continued from the converged state (8 atoms, 432 k-points, 3,456-point k-mesh for the non-self-consistent bands, spin-polarised): 6.4 min on 4 vCPUs (Intel Xeon).", "Together these used 30 vCPU-minutes."]}}